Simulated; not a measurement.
{"material": "I4/mcm KN₃(112) on I4₁/amd TiO₂(112)", "family": "junctions of semiconductors and insulators", "design": {"substrate": "TiO2 I4_1/amd", "film": "KN3", "fit": 1}, "method": "One abrupt interface between two stoichiometric slabs in vacuum, at 0 K, with the film strained to the substrate. Indices are on the axes of each space group's standard setting. Each crystal was relaxed beforehand in r²SCAN+rVV10 in VASP. The learned potential PET-MAD ranked its faces and endings, and with D3 chose the arrangement, and but for magnetic metals and some other magnets set the film's thinning and inner displacements and each slab's far face, which DFT holds as they are. r²SCAN+rVV10 in our DFT code (PAW, 480 eV, dipole correction) relaxed up to 6 Å on each side of the interface, and the same atoms of each slab alone, for up to three pairs of endings. The values are those of the pair with the highest work of separation less the cost of its two cuts, which is the potential's less what the bare slabs gain in DFT. Band edges are those of the unstrained bulk crystals in HSE06, plus any spin–orbit shift from r²SCAN in VASP, lined up by the atoms' potentials in each slab's middle, and followed to the interface along any field there.", "check_against_measurements": {"summary": "The valence offsets were compared with published measurements on 103 pairs, whatever face was measured, and the conduction offsets on 40, many of them derived from measured gaps. They were 0.91 and 0.93 eV off (root mean square). Half of the valence offsets were within 0.38 eV, but 19 missed by over 1 eV, and the worst by 3.9 eV. Sorted afterwards, those with a face that is said to be made neutral by a partly filled plane, or with a warning of a field, did no better than predicting no change, and those with a gap of over 6 eV were about 1.2 eV off. The work and the dipole are unchecked. About a fifth of the library was added after this comparison: most of its magnets, ordered alloys and semimetals, every crystal of over 24 atoms, and those with Pr, Nd or a noble gas.", "properties": {"valence offset": {"bar": "missed, with a mean error in a change of 0.92 eV, against a bar of 0.35 and 1.76 for predicting no change", "least_change_taken_as_resolved": "0.95 eV"}, "conduction offset": {"bar": "missed, with a mean error in a change of 0.70 eV, against a bar of 0.35 and 1.42 for predicting no change", "least_change_taken_as_resolved": "0.95 eV"}}}, "known_limit": "Our DFT code often warns that a k-mesh, which is shifted off Γ, lacks the crystal's symmetry. For 107 bulk crystals with that warning, the HSE06 gaps were within 0.1 eV of VASP's. Its effect on the slabs is untested.", "warnings": ["Nothing tests how far the two crystals would react in time, or whether this interface could be grown. Other faces, endings or oxygen contents can give very different values."], "caution": "Some of these results are doubtful; see the notes after them.", "substrate": {"formula": "TiO2", "space_group": "I4_1/amd", "lattice_lengths_A": [3.785, 3.785, 9.516], "face": "(112)", "cells_in_the_ending": 1, "outer_planes_before_relaxing": "O₂, Ti₂ at 1.0 Å, O₂ at 1.9 Å, O₂ at 2.3 Å", "on_the_relaxed_bare_face": "each element's outermost atom lies at a depth of 0.0 Å for O and 1.0 Å for Ti", "hse06_gap_eV": 3.59, "r2scan_rvv10_gap_without_spin_orbit_coupling_eV": 2.48, "spin_orbit_coupling_included": false, "bare_ionisation_energy_eV": 8.76, "bare_electron_affinity_eV": 5.17}, "film": {"formula": "KN3", "space_group": "I4/mcm", "lattice_lengths_A": [6.058, 6.058, 6.907], "face": "(112)", "cells_in_the_ending": 1, "outer_planes_before_relaxing": "N, K₂N₄ at 0.7 Å, N at 1.5 Å, N at 2.7 Å", "on_the_relaxed_bare_face": "each element's outermost atom lies at a depth of 0.0 Å for N and 0.7 Å for K", "note": "The lattice lengths are the unstrained crystal's, and the bare levels the strained film's.", "hse06_gap_eV": 5.52, "r2scan_rvv10_gap_without_spin_orbit_coupling_eV": 4.62, "spin_orbit_coupling_included": false, "bare_ionisation_energy_eV": 5.51, "bare_electron_affinity_eV": -0.01}, "fit": "2 cells of KN₃(112) on 3 of TiO₂(112), with [11-1] along [1-10], in 87.7 Å² and 256 atoms; the film is strained by −2.7% and −4.4% in the plane and +2.8% along its normal", "values": {"valence_offset_eV": 0.88, "conduction_offset_eV": 2.8, "work_of_separation_J_per_m2": 0.64, "shortest_distance_across_A": 2.17, "interface_dipole_eV": -2.38, "alignment": "staggered (type II), with the lower conduction edge in TiO₂ and the higher valence edge in KN₃"}, "standard_errors": {}, "definitions": {"valence_offset_eV": "The film's valence edge less the substrate's.", "conduction_offset_eV": "The film's conduction edge less the substrate's.", "work_of_separation_J_per_m2": "The energy to part the interface into two relaxed slabs, with the film still strained.", "shortest_distance_across_A": "The shortest distance between an atom of the substrate and one of the film.", "interface_dipole_eV": "How far joining raises the film's levels against the substrate's, from where a common vacuum level puts them."}, "search": ["the learned potential PET-MAD, with D3's dispersion, relaxed 32 placings, and has a work of separation of 0.67 J/m² for this one", "TiO₂ ends, before relaxing and in one cell of its face, in O₂, Ti₂ at 1.0 Å, O₂ at 1.9 Å, O₂ at 2.3 Å", "KN₃ ends, before relaxing and in one cell of its face, in N, K₂N₄ at 0.7 Å, N at 1.5 Å, N at 2.7 Å"], "other_endings": [], "bonding": "shortest distance across 2.17 Å (N–Ti, the film's atom first); contacts within 1.17 times their covalent radii and 0.7 Å of both atoms' shortest: N–Ti 3.4 per nm² at 2.17–2.26 Å, K–O 6.8 per nm² at 2.50–2.81 Å", "structure": {"cell_A": [[5.353, 0.0, 0.0], [0.0, 16.378, 0.0], [0.0, 0.0, 51.2]], "symbols": "O O Ti Ti O O O O Ti Ti O O O O Ti Ti O O O O Ti Ti O O O O Ti Ti O O O O Ti Ti O O O O Ti Ti O O O O Ti Ti O O O O Ti Ti O O O O Ti Ti O O O O Ti Ti O O O O Ti Ti O O O O Ti Ti O O O O Ti Ti O O O O Ti Ti O O O O Ti Ti O O O O Ti Ti O O O O Ti Ti O O O O Ti Ti O O O O Ti Ti O O O O Ti Ti O O O O Ti Ti O O O O Ti Ti O O O O Ti Ti O O N K K N N N N N N K K N N N N N N K K N N N N N N K K N N N N N N K K N N N N N N K K N N N N N N K K N N N N N N K K N N N N N N K K N N N N N N K K N N N N N N K K N N N N N N K K N N N N N N K K N N N N N N K K N N N N N", "substrate_atoms": 144, "positions_from_the_learned_potential_A": [[4.09, 4.95, 6.7], [5.28, 2.22, 6.7], [4.23, 1.0, 7.69], [5.14, 3.73, 7.69], [0.07, 5.61, 8.68], [3.95, 2.88, 8.68], [1.33, 3.52, 8.95], [2.68, 0.79, 8.95], [1.42, 5.18, 9.97], [2.59, 2.45, 9.97], [2.69, 4.19, 10.94], [1.33, 1.46, 10.94], [3.99, 2.12, 11.32], [0.02, 4.85, 11.32], [4.01, 3.83, 12.28], [5.35, 1.1, 12.28], [5.35, 2.83, 13.26], [4.01, 0.1, 13.26], [1.34, 0.79, 13.64], [2.68, 3.52, 13.64], [1.34, 2.52, 14.62], [2.68, 5.25, 14.62], [2.68, 1.52, 15.59], [1.34, 4.25, 15.59], [4.01, 4.94, 15.98], [5.35, 2.21, 15.98], [4.01, 1.21, 16.95], [5.35, 3.94, 16.95], [5.35, 0.21, 17.92], [4.01, 2.94, 17.92], [1.34, 3.62, 18.31], [2.68, 0.9, 18.31], [1.34, 5.35, 19.28], [2.68, 2.62, 19.28], [2.69, 4.34, 20.24], [1.3, 1.62, 20.22], [3.98, 2.25, 20.65], [5.32, 5.01, 20.62], [4.03, 3.96, 21.66], [5.29, 1.27, 21.57], [5.31, 2.95, 22.64], [4.12, 0.2, 22.68], [1.36, 0.94, 22.82], [2.63, 3.61, 22.85], [1.43, 2.73, 23.98], [2.47, 5.51, 23.81], [2.59, 1.55, 24.9], [1.53, 4.34, 24.91], [4.09, 10.41, 6.7], [5.28, 7.68, 6.7], [4.23, 6.46, 7.69], [5.14, 9.19, 7.69], [0.07, 11.07, 8.68], [3.95, 8.34, 8.68], [1.33, 8.97, 8.95], [2.68, 6.24, 8.95], [1.42, 10.64, 9.97], [2.59, 7.91, 9.97], [2.69, 9.65, 10.94], [1.33, 6.92, 10.94], [3.99, 7.58, 11.32], [0.02, 10.31, 11.32], [4.01, 9.29, 12.28], [5.35, 6.56, 12.28], [5.35, 8.29, 13.26], [4.01, 5.56, 13.26], [1.34, 6.25, 13.64], [2.68, 8.98, 13.64], [1.34, 7.98, 14.62], [2.68, 10.71, 14.62], [2.68, 6.98, 15.59], [1.34, 9.71, 15.59], [4.01, 10.4, 15.98], [5.35, 7.67, 15.98], [4.01, 6.67, 16.95], [5.35, 9.4, 16.95], [5.35, 5.67, 17.92], [4.01, 8.4, 17.92], [1.34, 9.08, 18.31], [2.68, 6.35, 18.31], [1.34, 10.81, 19.28], [2.68, 8.08, 19.28], [2.73, 9.81, 20.22], [1.28, 7.09, 20.21], [3.98, 7.72, 20.64], [0.05, 10.46, 20.65], [4.1, 9.5, 21.58], [5.26, 6.7, 21.54], [5.29, 8.4, 22.64], [4.06, 5.66, 22.69], [1.32, 6.37, 22.78], [2.68, 9.13, 22.82], [1.48, 8.26, 23.79], [2.63, 10.92, 23.98], [2.49, 7.03, 24.85], [1.44, 9.72, 24.88], [4.09, 15.87, 6.7], [5.28, 13.14, 6.7], [4.23, 11.92, 7.69], [5.14, 14.65, 7.69], [0.07, 0.15, 8.68], [3.95, 13.8, 8.68], [1.33, 14.43, 8.95], [2.68, 11.7, 8.95], [1.42, 16.1, 9.97], [2.59, 13.37, 9.97], [2.69, 15.11, 10.94], [1.33, 12.38, 10.94], [3.99, 13.04, 11.32], [0.02, 15.77, 11.32], [4.01, 14.75, 12.28], [5.35, 12.02, 12.28], [5.35, 13.75, 13.26], [4.01, 11.02, 13.26], [1.34, 11.71, 13.64], [2.68, 14.44, 13.64], [1.34, 13.44, 14.62], [2.68, 16.17, 14.62], [2.68, 12.44, 15.59], [1.34, 15.17, 15.59], [4.01, 15.86, 15.98], [5.35, 13.13, 15.98], [4.01, 12.13, 16.95], [5.35, 14.86, 16.95], [5.35, 11.13, 17.92], [4.01, 13.86, 17.92], [1.34, 14.54, 18.31], [2.68, 11.81, 18.31], [1.34, 16.27, 19.28], [2.68, 13.54, 19.28], [2.71, 15.26, 20.23], [1.34, 12.53, 20.26], [4.04, 13.18, 20.65], [0.0, 15.92, 20.63], [4.06, 14.87, 21.61], [0.03, 12.21, 21.68], [5.35, 13.87, 22.68], [4.08, 11.13, 22.65], [1.37, 11.81, 22.94], [2.64, 14.57, 22.83], [1.5, 13.67, 24.0], [2.55, 0.06, 23.78], [2.69, 12.53, 24.87], [1.66, 15.28, 24.95], [3.5, 10.18, 44.5], [5.22, 0.0, 43.8], [5.22, 12.16, 43.8], [2.59, 10.18, 43.77], [2.55, 14.27, 43.74], [2.55, 15.45, 43.76], [2.55, 13.1, 43.73], [1.66, 10.18, 43.05], [0.13, 14.27, 41.92], [1.99, 12.22, 41.03], [1.99, 16.32, 41.04], [4.66, 14.27, 41.09], [4.67, 10.17, 41.05], [4.67, 11.35, 41.05], [4.67, 9.0, 41.04], [3.83, 14.27, 40.26], [2.34, 10.17, 39.04], [4.13, 16.31, 38.25], [4.14, 12.22, 38.26], [1.46, 10.17, 38.25], [1.45, 14.26, 38.25], [1.45, 15.43, 38.27], [1.46, 13.1, 38.24], [0.57, 10.17, 37.48], [4.45, 14.27, 36.27], [0.89, 12.22, 35.49], [0.89, 16.31, 35.5], [3.57, 14.27, 35.49], [3.56, 10.17, 35.49], [3.56, 11.34, 35.51], [3.57, 9.0, 35.48], [2.68, 14.26, 34.72], [1.21, 10.17, 33.51], [3.0, 16.31, 32.73], [3.0, 12.22, 32.73], [0.33, 10.17, 32.73], [0.32, 14.26, 32.73], [0.32, 15.43, 32.74], [0.32, 13.1, 32.72], [4.79, 10.17, 31.95], [3.29, 14.27, 30.77], [5.08, 12.27, 29.94], [5.06, 16.26, 29.86], [2.41, 14.27, 29.98], [2.44, 10.19, 29.99], [2.39, 11.36, 30.03], [2.48, 9.02, 29.95], [1.54, 14.27, 29.2], [5.05, 10.68, 27.59], [2.18, 16.37, 27.21], [2.11, 12.25, 27.3], [4.54, 10.46, 26.56], [4.87, 13.89, 26.39], [4.3, 14.5, 27.21], [0.08, 13.24, 25.59], [4.01, 10.22, 25.55], [3.5, 1.99, 44.5], [5.22, 8.19, 43.8], [5.22, 3.97, 43.8], [2.59, 1.99, 43.77], [2.55, 6.08, 43.74], [2.55, 7.26, 43.76], [2.55, 4.91, 43.73], [1.66, 1.99, 43.05], [0.13, 6.08, 41.92], [1.99, 4.03, 41.03], [1.99, 8.13, 41.04], [4.66, 6.08, 41.09], [4.67, 1.98, 41.05], [4.67, 3.16, 41.05], [4.67, 0.81, 41.04], [3.83, 6.08, 40.26], [2.34, 1.98, 39.04], [4.13, 8.12, 38.25], [4.14, 4.03, 38.26], [1.46, 1.98, 38.25], [1.45, 6.08, 38.25], [1.45, 7.24, 38.27], [1.46, 4.91, 38.24], [0.57, 1.98, 37.48], [4.45, 6.08, 36.27], [0.89, 4.03, 35.49], [0.89, 8.12, 35.5], [3.57, 6.08, 35.49], [3.56, 1.98, 35.49], [3.56, 3.15, 35.51], [3.57, 0.82, 35.48], [2.68, 6.08, 34.72], [1.21, 1.98, 33.51], [3.0, 8.12, 32.73], [3.0, 4.03, 32.73], [0.33, 1.98, 32.73], [0.32, 6.08, 32.73], [0.32, 7.24, 32.74], [0.32, 4.91, 32.72], [4.79, 1.98, 31.95], [3.39, 6.09, 30.79], [5.1, 4.02, 29.92], [5.17, 8.12, 29.91], [2.52, 6.09, 30.0], [2.39, 1.95, 30.02], [2.41, 3.13, 30.03], [2.37, 0.78, 30.0], [1.66, 6.09, 29.2], [4.94, 1.79, 27.74], [2.29, 8.31, 27.09], [2.12, 4.01, 27.32], [5.14, 1.97, 26.59], [4.81, 6.21, 27.27], [4.96, 7.38, 27.2], [4.66, 5.05, 27.36], [5.33, 2.15, 25.45]], "relaxed_positions_A": [[4.09, 4.95, 6.7], [5.28, 2.22, 6.7], [4.23, 1.0, 7.69], [5.14, 3.73, 7.69], [0.07, 5.61, 8.68], [3.95, 2.88, 8.68], [1.33, 3.52, 8.95], [2.68, 0.79, 8.95], [1.42, 5.18, 9.97], [2.59, 2.45, 9.97], [2.69, 4.19, 10.94], [1.33, 1.46, 10.94], [3.99, 2.12, 11.32], [0.02, 4.85, 11.32], [4.01, 3.83, 12.28], [5.35, 1.1, 12.28], [5.35, 2.83, 13.26], [4.01, 0.1, 13.26], [1.34, 0.79, 13.64], [2.68, 3.52, 13.64], [1.34, 2.52, 14.62], [2.68, 5.25, 14.62], [2.68, 1.52, 15.59], [1.34, 4.25, 15.59], [4.01, 4.94, 15.98], [5.35, 2.21, 15.98], [4.01, 1.21, 16.95], [5.35, 3.94, 16.95], [5.35, 0.21, 17.92], [4.01, 2.94, 17.92], [1.34, 3.62, 18.31], [2.68, 0.9, 18.31], [1.34, 5.35, 19.28], [2.68, 2.62, 19.28], [2.69, 4.35, 20.25], [1.31, 1.62, 20.23], [3.99, 2.27, 20.65], [5.32, 5.02, 20.63], [4.03, 3.99, 21.65], [5.31, 1.29, 21.58], [5.32, 2.97, 22.64], [4.12, 0.21, 22.69], [1.36, 0.94, 22.84], [2.64, 3.62, 22.86], [1.44, 2.76, 23.97], [2.5, 5.54, 23.83], [2.6, 1.58, 24.91], [1.54, 4.36, 24.91], [4.09, 10.41, 6.7], [5.28, 7.68, 6.7], [4.23, 6.46, 7.69], [5.14, 9.19, 7.69], [0.07, 11.07, 8.68], [3.95, 8.34, 8.68], [1.33, 8.97, 8.95], [2.68, 6.24, 8.95], [1.42, 10.64, 9.97], [2.59, 7.91, 9.97], [2.69, 9.65, 10.94], [1.33, 6.92, 10.94], [3.99, 7.58, 11.32], [0.02, 10.31, 11.32], [4.01, 9.29, 12.28], [5.35, 6.56, 12.28], [5.35, 8.29, 13.26], [4.01, 5.56, 13.26], [1.34, 6.25, 13.64], [2.68, 8.98, 13.64], [1.34, 7.98, 14.62], [2.68, 10.71, 14.62], [2.68, 6.98, 15.59], [1.34, 9.71, 15.59], [4.01, 10.4, 15.98], [5.35, 7.67, 15.98], [4.01, 6.67, 16.95], [5.35, 9.4, 16.95], [5.35, 5.67, 17.92], [4.01, 8.4, 17.92], [1.34, 9.08, 18.31], [2.68, 6.35, 18.31], [1.34, 10.81, 19.28], [2.68, 8.08, 19.28], [2.72, 9.82, 20.23], [1.29, 7.09, 20.23], [3.98, 7.74, 20.64], [0.04, 10.47, 20.65], [4.08, 9.52, 21.58], [5.27, 6.73, 21.56], [5.29, 8.41, 22.65], [4.07, 5.67, 22.69], [1.33, 6.38, 22.79], [2.68, 9.12, 22.84], [1.48, 8.28, 23.81], [2.62, 10.95, 23.97], [2.5, 7.05, 24.87], [1.43, 9.74, 24.89], [4.09, 15.87, 6.7], [5.28, 13.14, 6.7], [4.23, 11.92, 7.69], [5.14, 14.65, 7.69], [0.07, 0.15, 8.68], [3.95, 13.8, 8.68], [1.33, 14.43, 8.95], [2.68, 11.7, 8.95], [1.42, 16.1, 9.97], [2.59, 13.37, 9.97], [2.69, 15.11, 10.94], [1.33, 12.38, 10.94], [3.99, 13.04, 11.32], [0.02, 15.77, 11.32], [4.01, 14.75, 12.28], [5.35, 12.02, 12.28], [5.35, 13.75, 13.26], [4.01, 11.02, 13.26], [1.34, 11.71, 13.64], [2.68, 14.44, 13.64], [1.34, 13.44, 14.62], [2.68, 16.17, 14.62], [2.68, 12.44, 15.59], [1.34, 15.17, 15.59], [4.01, 15.86, 15.98], [5.35, 13.13, 15.98], [4.01, 12.13, 16.95], [5.35, 14.86, 16.95], [5.35, 11.13, 17.92], [4.01, 13.86, 17.92], [1.34, 14.54, 18.31], [2.68, 11.81, 18.31], [1.34, 16.27, 19.28], [2.68, 13.54, 19.28], [2.71, 15.27, 20.23], [1.34, 12.53, 20.27], [4.03, 13.2, 20.65], [0.0, 15.94, 20.64], [4.05, 14.9, 21.61], [0.02, 12.23, 21.67], [5.34, 13.89, 22.67], [4.07, 11.15, 22.65], [1.37, 11.81, 22.94], [2.64, 14.59, 22.83], [1.5, 13.71, 24.0], [2.57, 0.09, 23.8], [2.69, 12.56, 24.86], [1.7, 15.29, 24.98], [3.54, 10.2, 44.46], [5.25, 0.03, 43.76], [5.25, 12.18, 43.77], [2.62, 10.2, 43.74], [2.59, 14.3, 43.71], [2.59, 15.47, 43.72], [2.59, 13.12, 43.7], [1.69, 10.2, 43.01], [0.17, 14.29, 41.89], [2.02, 12.25, 40.99], [2.03, 16.34, 41.0], [4.69, 14.29, 41.05], [4.7, 10.2, 41.01], [4.7, 11.37, 41.02], [4.7, 9.02, 41.01], [3.86, 14.29, 40.22], [2.38, 10.2, 39.0], [4.17, 16.34, 38.22], [4.17, 12.24, 38.22], [1.5, 10.2, 38.22], [1.49, 14.29, 38.22], [1.49, 15.46, 38.24], [1.49, 13.12, 38.21], [0.6, 10.2, 37.45], [4.49, 14.29, 36.24], [0.92, 12.24, 35.46], [0.93, 16.34, 35.46], [3.61, 14.29, 35.46], [3.6, 10.2, 35.46], [3.6, 11.36, 35.47], [3.6, 9.03, 35.45], [2.71, 14.29, 34.68], [1.24, 10.2, 33.48], [3.03, 16.34, 32.7], [3.04, 12.24, 32.7], [0.36, 10.2, 32.69], [0.35, 14.29, 32.69], [0.35, 15.46, 32.71], [0.36, 13.12, 32.68], [4.82, 10.2, 31.92], [3.27, 14.29, 30.76], [5.09, 12.29, 29.93], [5.06, 16.28, 29.87], [2.4, 14.29, 29.97], [2.43, 10.21, 29.97], [2.4, 11.39, 30.01], [2.47, 9.04, 29.93], [1.54, 14.3, 29.18], [5.13, 10.66, 27.63], [2.25, 16.4, 27.23], [2.17, 12.26, 27.3], [4.57, 10.46, 26.6], [4.84, 13.84, 26.4], [4.25, 14.39, 27.25], [0.08, 13.24, 25.57], [4.01, 10.24, 25.61], [3.54, 2.01, 44.46], [5.25, 8.22, 43.76], [5.25, 4.0, 43.77], [2.62, 2.01, 43.74], [2.59, 6.11, 43.71], [2.59, 7.28, 43.72], [2.59, 4.93, 43.7], [1.69, 2.01, 43.01], [0.17, 6.1, 41.89], [2.02, 4.06, 40.99], [2.03, 8.15, 41.0], [4.69, 6.11, 41.05], [4.7, 2.01, 41.01], [4.7, 3.18, 41.02], [4.7, 0.83, 41.01], [3.86, 6.1, 40.22], [2.38, 2.01, 39.0], [4.17, 8.15, 38.22], [4.17, 4.05, 38.22], [1.5, 2.01, 38.22], [1.49, 6.1, 38.22], [1.49, 7.27, 38.24], [1.49, 4.94, 38.21], [0.6, 2.01, 37.45], [4.49, 6.1, 36.24], [0.92, 4.05, 35.46], [0.93, 8.15, 35.46], [3.61, 6.1, 35.46], [3.6, 2.01, 35.46], [3.6, 3.17, 35.47], [3.6, 0.84, 35.45], [2.71, 6.1, 34.68], [1.24, 2.01, 33.48], [3.03, 8.15, 32.7], [3.04, 4.05, 32.7], [0.36, 2.01, 32.69], [0.35, 6.1, 32.69], [0.35, 7.27, 32.71], [0.36, 4.94, 32.68], [4.82, 2.01, 31.92], [3.38, 6.11, 30.76], [5.09, 4.04, 29.9], [5.17, 8.16, 29.87], [2.52, 6.11, 29.96], [2.38, 1.98, 30.02], [2.38, 3.15, 30.04], [2.37, 0.8, 30.0], [1.65, 6.1, 29.17], [4.95, 1.74, 27.75], [2.24, 8.33, 27.11], [2.05, 3.97, 27.32], [5.14, 1.95, 26.6], [4.75, 6.21, 27.25], [4.92, 7.37, 27.19], [4.58, 5.04, 27.33], [5.31, 2.15, 25.47]], "largest_force_eV_per_A": 0.057}, "notes_on_the_results": {"warnings": ["The joined cell has rearranged, moving an atom of N in KN₃ by 1.9 Å, and another search could end elsewhere."]}, "run_times": ["structure search with the learned potential PET-MAD and D3 (256 atoms): 1,108 s on 16 vCPUs (AMD EPYC).", "r²SCAN+rVV10 potentials and edges of a bulk crystal in our DFT code, 2 runs (6 to 8 atoms): 4 to 7 s each on 16 vCPUs (AMD EPYC, Intel Xeon).", "HSE06 band edges of a bulk crystal in our DFT code, 2 runs (6 to 8 atoms): 8 to 11 s each on 16 vCPUs (AMD EPYC).", "r²SCAN+rVV10 relaxation of a slab in our DFT code, 3 runs (112 to 256 atoms): 150 to 1,178 s each on 16 vCPUs (AMD EPYC, Intel Xeon).", "r²SCAN+rVV10 single point of a slab in our DFT code, 3 runs (112 to 256 atoms): 32 to 682 s each on 16 vCPUs (AMD EPYC, Intel Xeon)."]}